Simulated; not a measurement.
{"formula": "Ca2Rh3IrGe4", "space_group": "P-4m2", "property": "Bader charges", "method": {"name": "r²SCAN, with Bader's analysis of the density", "program": "our DFT code", "known_error": "In our tests on over 100 crystals, our DFT code's and VASP's mean charges of an element differed by 0.01 e in the median, and by about 0.3 e at most, in perchlorates, where our DFT code's match a calculation with all the electrons."}, "notes": ["Sites are numbered by element in the order of the structure's list, and are given only where an element's atoms differ by 0.05 e or more.", "A Bader charge is not an oxidation state: in a salt it's usually smaller, and in an alloy it also counts how the atoms share the space.", "Our own script averages the atoms' charges, and gives any maximum of the density on a bond between two like atoms of a non-metal or metalloid to those atoms.", "Electrons between the atoms, as in an electride, count as an atom's unless the density has a maximum there.", "The values leave out spin–orbit coupling."], "values": {"mean_charges_e": {"Ca": 1.44, "Rh": -0.61, "Ir": -0.95, "Ge": -0.02}, "charges_of_unlike_sites_e": {"Rh1": -0.64, "Rh2": -0.63, "Rh3": -0.56, "Ge1": 0.03, "Ge2": -0.07}, "mean_basin_volumes_Å3": {"Ca": 13.4, "Rh": 19.5, "Ir": 22.2, "Ge": 17.9}}, "structure": {"cell": {"a": 4.146, "c": 10.407}, "sites": [["Ca", "2g", 0, 0.5, 0.2507], ["Rh", "1a", 0, 0, 0], ["Rh", "1b", 0.5, 0.5, 0], ["Rh", "1c", 0.5, 0.5, 0.5], ["Ir", "1d", 0, 0, 0.5], ["Ge", "2g", 0, 0.5, 0.6242], ["Ge", "2g", 0, 0.5, 0.877]], "relaxed_in": "r²SCAN", "starting_structure": "a guess, made by putting other elements into another crystal's structure, and relaxing or resizing it with learned potentials"}, "ground_state": {"method": "r²SCAN", "program": "our DFT code", "energy_above_hull_meV_per_atom": 0, "magnetic_order": "none"}, "run_times": {"this_property": ["Our DFT code, r²SCAN single point with Bader charges (10 atoms, 486 k-points): 32 s on 4 vCPUs (AMD EPYC)."]}}